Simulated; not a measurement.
{"series": "Adsorption of H on monoclinic ZrO₂(001)", "what_changes": "how the surface is ended", "about": "These values are gathered from the members' own records, and the series may have further members that aren't given here. A pair of members is compared in the methods that have both. The methods disagree on it if two put it in opposite orders, each by more than any stated margin, and it's otherwise too close to tell if one is within that margin. Signs are counted likewise. A percentage is null where the mean size is within the margin. Agreement between methods doesn't show that they're right.", "quantities": [{"quantity": "adsorption energy, in eV", "methods_and_checks": ["Plane-wave PAW DFT, with one adsorbate in a periodic slab's cell. A learned potential proposed the poses, r²SCAN+rVV10 relaxed the best, and the other functionals took its lowest structure, which they relaxed again on metals and left as it was elsewhere, so another form may be lower in them. Each value is for the lowest structure found in which the adsorbate stays whole, counted from the clean slab and the free adsorbate, and is negative for binding. A member that reacted in every start, or in effect in its lowest structure, is missing. Reactions weren't searched for and no barrier was calculated, so a member with no remark on a lower product may be only metastable too. Members can also differ in their cell, as each one's coverage shows, and unlike surfaces in their slab's thickness and in how fully they're ended."], "members": [{"member": "bare monoclinic ZrO₂(001)", "note": "0.9 per nm²; H bonded to the surface's O at 0.97 Å; counted from a metastable form of the clean slab; its class is unchecked against measurements", "r²SCAN+rVV10": -1.72, "rev-vdW-DF2": -1.7, "RPBE-D3": -1.52, "HSE06-D3": -1.73, "ωB97M-V": -1.57}, {"member": "fluorinated monoclinic ZrO₂(001), with 7.5 bridging F per nm²", "note": "0.9 per nm²; H bonded to the surface's O at 0.96 Å; its class is unchecked against measurements", "r²SCAN+rVV10": -1.14, "rev-vdW-DF2": -1.27, "RPBE-D3": -1.07, "HSE06-D3": -1.11, "ωB97M-V": -0.87}, {"member": "hydroxylated monoclinic ZrO₂(001), with 7.5 bridging OH per nm²", "note": "0.9 per nm²; H bonded to the surface's O at 0.96 Å; its class is unchecked against measurements", "r²SCAN+rVV10": -0.87, "rev-vdW-DF2": -1.02, "RPBE-D3": -0.82, "HSE06-D3": -0.83, "ωB97M-V": -0.58}], "agreement": {"margin": 0.05, "all methods": {"on_each_member's_sign": {"agree": 3, "disagree": 0}, "on_each_pair's_order": {"agree": 3, "disagree": 0}}, "rev-vdW-DF2 against r²SCAN+rVV10": {"on_each_member's_sign": {"agree": 3, "disagree": 0}, "on_each_pair's_order": {"agree": 3, "disagree": 0}, "mean_difference": -0.0867, "mean_absolute_difference_as_percent_of_the_mean_size": 8.0, "mean_absolute_difference_in_changes_between_members_as_percent_of_their_mean_size": 20.0}, "RPBE-D3 against r²SCAN+rVV10": {"on_each_member's_sign": {"agree": 3, "disagree": 0}, "on_each_pair's_order": {"agree": 3, "disagree": 0}, "mean_difference": 0.107, "mean_absolute_difference_as_percent_of_the_mean_size": 8.6, "mean_absolute_difference_in_changes_between_members_as_percent_of_their_mean_size": 17.6}, "HSE06-D3 against r²SCAN+rVV10": {"on_each_member's_sign": {"agree": 3, "disagree": 0}, "on_each_pair's_order": {"agree": 3, "disagree": 0}, "mean_difference": 0.02, "mean_absolute_difference_as_percent_of_the_mean_size": 2.1, "mean_absolute_difference_in_changes_between_members_as_percent_of_their_mean_size": 5.9}, "ωB97M-V against r²SCAN+rVV10": {"on_each_member's_sign": {"agree": 3, "disagree": 0}, "on_each_pair's_order": {"agree": 3, "disagree": 0}, "mean_difference": 0.237, "mean_absolute_difference_as_percent_of_the_mean_size": 19.0, "mean_absolute_difference_in_changes_between_members_as_percent_of_their_mean_size": 16.5}}}]}